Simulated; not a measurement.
{"title": "Ordered monolayers of R–SO₃H (R = phenyl) on bare Cu₂O(111)", "method": "Plane-wave PAW DFT in VASP 6.6.1, at 0 K with no vibrations. rev-vdW-DF2 relaxed the structures, and r²SCAN+rVV10, optB88-vdW and BEEF-vdW are single points on those. The three vdW-DFs use VASP's recommended PAW datasets at 500 eV, and r²SCAN+rVV10 harder ones at 600 eV. The single points have real-space projectors, a dipole correction and on a metal a finer mesh of k-points than the relaxations. Smearing is Gaussian, of 0.15 eV on a metal and otherwise 0.03, and energies are extrapolated to none. At each density, rigid molecules with extended chains were packed from random starts, the learned potential PET-MAD-S with D3 relaxed and varied the best of those, and DFT relaxed the lowest few. The free molecule is the lowest of up to four conformers, with its chain extended. A second search on the potential began from the lowest arrangements of the heads and their protons that it had found with ethyl tails.", "known_errors": "This kind of calculation missed our marks against measured monolayers, each of which was compared at its measured density, or else at the one with the lowest energy per molecule. For 33 layers the change of work function was off by 0.5 to 0.6 eV (69 to 87%, by the functional), mostly too negative, which is about as poor as guessing one value. Only 8 of those were measured from a clean face, and there rev-vdW-DF2 was off by 0.4 eV (56%). The tilts of 22 were off by 23° (109%), mostly too large. The thicknesses of 13 were off by 18%, and the densities of 18 by 19%, both mostly too small. The energies are unchecked. A second, harder search of 55 random layers found a packing over 0.1 eV lower for 3 of them, by up to 0.3 eV (16%). It moved their changes of work function, which depend strongly on the packing, by about 0.14 eV (12%) on average, and by up to 1.6 eV. Finer k-points moved 16 layers' energies by at most 0.02 eV (0.3% on average). The layer is a perfect crystal with at most three molecules in its cell, on a flat face. So small a cell can space the heads unevenly, which overstates a layer's crowding. A real layer has disordered chains, domains and pinholes, and may rebuild the face, as thiolates do on Cu, Ag and Au by binding adatoms. The search started from the stated form of the head, with acidic protons free to move, so another form may be lower. No barrier to forming the layer, or to its falling apart, was calculated. The energies leave out the entropy that a gas loses on binding, and any solvent, so they don't by themselves say which density forms. ", "face": {"name": "bare Cu₂O(111)", "made": "The slab was cut from the bulk crystal, with 4 trilayers, of which the lowest 2 are held. Its back is bare and relaxed. It keeps the lattice constants of r²SCAN+rVV10, and was relaxed again in each layer's own cell.", "reference": "In some cells the clean face takes another form, which in rev-vdW-DF2 lowers its energy by 0.13 eV per nm², and changes its work function by -0.13 eV. The energies and changes of work function all count from that form, whose gain per area and vacuum level are from runs in one such cell.", "caveat": "This is the stoichiometric face, whose singly bonded Cu have sunk sideways, 1.6 Å from their sites, and move easily. A face without them may be more stable, and wasn't tried."}, "molecule": {"formula": "C₆H₆O₃S", "smiles": "OS(=O)(=O)c1ccccc1", "R": "phenyl"}, "equation": "R–SO₃H → RSO₃* + H*", "notation": "* marks what is on the face, and a negative energy is downhill from the clean face and the gas. The H* is on one of the face's anions. A tilt is from the face's normal, and the thickness runs from the clean face's highest atom to each molecule's highest, both other than H, and is averaged over the cell's molecules. The change of work function is that of the vacuum level over the face, against that under the slab. It leaves out band bending.", "layers": [{"molecules_per_nm²": 4.84, "area_per_molecule_Å²": 20.7, "molecules_in_the_cell": 3, "k_points": "2×3", "energy_of_the_equation_per_molecule_eV": {"rev-vdW-DF2": -1.79, "r²SCAN+rVV10": -1.98, "optB88-vdW": -2.06, "BEEF-vdW": -1.55}, "energy_per_area_in_rev-vdW-DF2_eV_per_nm²": -8.7, "change_of_work_function_eV": {"rev-vdW-DF2": 0.41, "r²SCAN+rVV10": 0.44, "optB88-vdW": 0.41, "BEEF-vdW": 0.54}, "tilt_of_each_tail_degrees": [71, 53, 31], "thickness_Å": 6.5, "each_molecule's_bonds_to_the_face_Å": ["none", "O–Cu 1.86", "O–Cu 1.87"], "packings_relaxed_with_the_potential": 475, "DFT's_other_packings_above_it_eV_per_molecule": [0.06, 0.07, 0.09], "notes_on_the_results": {"doubts": ["Not every molecule has a bond to the face, going by distances.", "Protons moved as it relaxed. In each cell the molecules have given 2 to the face, where by the equation they give 3. The values are of the relaxed structure.", "One of the face's Cu has moved by 1.3 Å under the layer, and the values include that change of the face."]}}, {"molecules_per_nm²": 3.23, "area_per_molecule_Å²": 31.0, "molecules_in_the_cell": 1, "k_points": "3×3", "energy_of_the_equation_per_molecule_eV": {"rev-vdW-DF2": -2.25, "r²SCAN+rVV10": -2.49, "optB88-vdW": -2.51, "BEEF-vdW": -2.06}, "energy_per_area_in_rev-vdW-DF2_eV_per_nm²": -7.3, "change_of_work_function_eV": {"rev-vdW-DF2": -0.9, "r²SCAN+rVV10": -0.9, "optB88-vdW": -0.9, "BEEF-vdW": -0.75}, "tilt_of_each_tail_degrees": [36], "thickness_Å": 5.9, "each_molecule's_bonds_to_the_face_Å": ["O–Cu 1.86"], "packings_relaxed_with_the_potential": 223, "DFT's_other_packings_above_it_eV_per_molecule": [0.02, 0.03], "notes_on_the_results": {"doubts": ["One of the face's Cu has moved by 1.3 Å under the layer, and the values include that change of the face."]}}], "between_the_densities": {"molecules_per_nm²_with_the_lowest_energy_per_molecule": {"rev-vdW-DF2": 3.23, "r²SCAN+rVV10": 3.23, "optB88-vdW": 3.23, "BEEF-vdW": 3.23}, "one_density_is_within_0.05_eV_of_the_lowest_in_every_method": true, "energy_of_each_added_molecule_eV": {"from 3.23 to 4.84 per nm²": {"rev-vdW-DF2": -0.9, "r²SCAN+rVV10": -1.0, "optB88-vdW": -1.2, "BEEF-vdW": -0.5}}, "note": "An added molecule's energy is a small difference between two layers, which magnifies their errors several times."}, "structure_of_one_layer": {"molecules_per_nm²": 3.23, "cell_Å": [[2.991, -5.181, 0.0], [2.991, 5.181, 0.0], [0.0, 0.0, 36.0]], "atoms_Å": ["O 3.50 1.74 1.00 held", "Cu 0.98 -0.50 2.22 held", "Cu 2.12 2.66 1.72 held", "Cu 1.95 -2.58 1.63 held", "Cu 3.38 0.08 1.69 held", "O 3.50 -1.71 2.11 held", "O 2.84 -4.79 3.47 held", "Cu 3.04 -1.50 3.91 held", "Cu 4.33 1.22 4.16 held", "Cu 1.33 1.23 4.21 held", "Cu 2.77 3.87 4.25 held", "O 2.84 2.11 4.84 held", "O 2.76 -1.37 5.78", "Cu 2.80 2.08 6.67", "Cu 1.28 -0.50 6.53", "Cu 4.24 -0.52 6.54", "Cu 2.77 -3.07 6.55", "O 5.75 0.36 7.22", "O 2.75 2.03 8.51", "Cu 2.70 5.42 9.07", "Cu 4.20 -2.28 9.01", "Cu 4.25 2.86 9.20", "Cu 2.73 0.24 8.95", "O 2.76 -1.41 9.84", "O 5.77 0.02 10.91", "S 4.73 0.45 11.94", "O 4.18 1.77 11.66", "O 3.73 -0.62 12.14", "C 5.72 0.52 13.41", "C 6.07 1.76 13.93", "C 6.90 1.80 15.06", "C 7.36 0.62 15.64", "C 7.00 -0.62 15.09", "C 6.18 -0.68 13.96", "H 5.72 2.68 13.45", "H 7.18 2.77 15.48", "H 8.00 0.66 16.52", "H 7.37 -1.54 15.53", "H 5.91 -1.64 13.51", "H 2.96 -1.24 10.82"]}, "run_times": ["rev-vdW-DF2 relaxation of a molecule in VASP, with the learned potential PET-MAD-S choosing the steps (16 atoms): 421 s on 32 vCPUs (Intel Xeon).", "single points of a molecule in VASP, in rev-vdW-DF2, optB88-vdW, BEEF-vdW (16 atoms): 269 s on 32 vCPUs (AMD EPYC).", "single points of a molecule in VASP, in r²SCAN+rVV10 (16 atoms): 225 s on 32 vCPUs (AMD EPYC).", "search over packings with the learned potential PET-MAD-S and D3, 7 runs (84 to 96 atoms): 918 to 1,641 s each on 32 vCPUs (AMD EPYC, Intel Xeon).", "rev-vdW-DF2 relaxation in VASP, with the learned potential PET-MAD-S choosing the steps, 4 runs (96 atoms): 1,385 to 1,894 s each on 32 vCPUs (AMD EPYC, Intel Xeon).", "rev-vdW-DF2 relaxation in VASP, with the learned potential PET-MAD-S choosing the steps, 7 runs (24 to 48 atoms): 721 to 4,913 s each on 16 vCPUs (AMD EPYC, Intel Xeon).", "single points in VASP, in rev-vdW-DF2, optB88-vdW, BEEF-vdW (96 atoms): 1,134 s on 32 vCPUs (Intel Xeon).", "single points in VASP, in r²SCAN+rVV10, 4 runs (24 to 96 atoms): 270 to 1,123 s each on 32 vCPUs (AMD EPYC, Intel Xeon).", "single points in VASP, in rev-vdW-DF2, with spin (96 atoms): 567 s on 32 vCPUs (AMD EPYC).", "single points in VASP, in rev-vdW-DF2, optB88-vdW, BEEF-vdW, 3 runs (24 to 48 atoms): 670 to 1,195 s each on 16 vCPUs (AMD EPYC, Intel Xeon).", "search over packings with the learned potential PET-MAD-S and D3, 7 runs (36 to 40 atoms): 178 to 475 s each on 16 vCPUs (AMD EPYC, Intel Xeon).", "single points in VASP, in rev-vdW-DF2, with spin (40 atoms): 480 s on 16 vCPUs (AMD EPYC)."]}